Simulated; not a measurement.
{"material": "P4/mmm FeNi(101) on P-3m1 Ge₂Sb₂Te₅(0001)", "family": "metals on semiconductors and insulators", "design": {"substrate": "Ge2Sb2Te5", "film": "FeNi", "fit": 1}, "method": "One abrupt interface between two stoichiometric slabs in vacuum, at 0 K, with the film strained to the substrate. Indices are on the axes of each space group's standard setting. Each crystal was relaxed beforehand in r²SCAN+rVV10 in VASP. The learned potential PET-MAD ranked its faces and endings, and with D3 chose the arrangement, and but for magnetic metals and some other magnets set the film's thinning and inner displacements and each slab's far face, which DFT holds as they are. r²SCAN+rVV10 in our DFT code (PAW, 480 eV, dipole correction) relaxed up to 6 Å on each side of the interface, and the same atoms of each slab alone, for up to three pairs of endings. The values are those of the pair with the highest work of separation less the cost of its two cuts, which is the potential's less what the bare slabs gain in DFT. Band edges are those of the unstrained bulk crystals in HSE06, plus any spin–orbit shift from r²SCAN in VASP, lined up by the atoms' potentials in each slab's middle, and followed to the interface along any field there.", "check_against_measurements": {"summary": "The barriers were compared with published measurements on 249 pairs, whatever face was measured and with a pair's two barriers related by its measured gap, and were 0.45 eV off for electrons and 0.53 for holes (root mean square), with the largest misses on wide gaps. Their differences between two substrates under one metal beat predicting none, though for electrons only narrowly without the gaps of over 5 eV, but those between two metals on one substrate didn't: they were 0.44 eV off against 0.38, though 70% of those measured at 0.2 eV or more had the right sign. The works were compared with those of 62 pairs, mostly from liquid drops on ceramics or glass and then raised by 28% (the median by which the solid metals' calculated surface energies exceed their liquids' measured surface tensions), and were 0.76 J/m² too high on average, most of all on nitrides, SiC and diamond, and their differences were worse than predicting none (1.04 against 0.54 J/m²). The dipole is unchecked. Where two metals' barriers were calculated to differ by 0.65 eV or more, the measured difference was typically a third of that, so a ranking of metals is the calculation's, and may not hold in real contacts. The 25 electron barriers that were calculated at 0.6 eV or less, with 1.5 eV or more for holes, were 0.5 eV too low on average. About a fifth of the library was added after this comparison: most of its magnets, ordered alloys and semimetals, every crystal of over 24 atoms, and those with Pr, Nd or a noble gas. Eleven electron barriers with those metals, seven of them Cr's, were then 0.77 eV off, or 0.43 without Cr on BN, which was 2.2 eV too low. Three more were stopped unfinished.", "properties": {"electron barrier": {"bar": "missed, with an error in a change of substrate of 0.63 eV, against a bar of 0.40 and 1.31 for predicting no change", "least_change_taken_as_resolved": "0.65 eV"}, "hole barrier": {"bar": "missed, with an error in a change of substrate of 0.80 eV, against a bar of 0.40 and 1.71 for predicting no change", "least_change_taken_as_resolved": "0.8 eV"}}, "failed": {"a barrier's change between two metals on one substrate": "an error of 0.44 eV, against a bar of 0.40 and 0.38 for predicting no change", "work of separation": "an error in a change of 1.04 J/m², against a bar of 0.45 and 0.54 for predicting no change"}}, "known_limit": "Against measurements of liquid metals on crystals with a gap, this method's works of separation did worse than predicting no change. They are those of ideal, clean faces, and can be many times the measured ones, above all on diamond, SiC and nitrides.", "warnings": ["Spin–orbit coupling may close or invert Ge₂Sb₂Te₅'s gap, which these edges don't allow for, so they may be out by a few tenths of an eV.", "r²SCAN often makes a magnetic metal's moments too large, as it may FeNi's.", "Ge₂Sb₂Te₅ is a small ordered cell, which stands for a crystal whose mixed atoms are usually disordered. Its gap and band edges may differ from a random one's by a few tenths of an eV.", "Nothing tests how far the two crystals would react in time, or whether this interface could be grown. Other faces, endings or oxygen contents can give very different values."], "caution": "Some of these results are doubtful; see the notes after them.", "substrate": {"formula": "Ge2Sb2Te5", "space_group": "P-3m1", "lattice_lengths_A": [4.243, 4.243, 17.33], "face": "(0001)", "cells_in_the_ending": 1, "outer_planes_before_relaxing": "Te, Sb at 1.7 Å", "on_the_relaxed_bare_face": "each element's outermost atom lies at a depth of 0.0 Å for Te, 1.7 Å for Sb and 5.4 Å for Ge", "hse06_gap_eV": 0.33, "r2scan_rvv10_gap_without_spin_orbit_coupling_eV": 0.37, "spin_orbit_coupling_included": true, "bare_ionisation_energy_eV": 4.69, "bare_electron_affinity_eV": 4.36}, "film": {"formula": "FeNi", "space_group": "P4/mmm", "lattice_lengths_A": [2.498, 2.498, 3.536], "face": "(101)", "cells_in_the_ending": 1, "outer_planes_before_relaxing": "FeNi, FeNi at 2.0 Å", "on_the_relaxed_bare_face": "each element's outermost atom lies at a depth of 0.0 Å for Fe and 0.1 Å for Ni", "note": "The lattice lengths are the unstrained crystal's, and the bare levels the strained film's.", "bare_work_function_eV": 5.04}, "fit": "3 cells of FeNi(101) on 2 of Ge₂Sb₂Te₅(0001), with [10-1] along [11-20], in 31.2 Å² and 72 atoms; the film is strained by −1.9% and −2.0% in the plane and +2.1% along its normal", "values": {"electron_barrier_eV": -0.09, "hole_barrier_eV": 0.42, "work_of_separation_J_per_m2": 1.43, "shortest_distance_across_A": 2.58, "interface_dipole_eV": 0.77}, "standard_errors": {"electron_barrier_eV": 0.2, "hole_barrier_eV": 0.2, "interface_dipole_eV": 0.2}, "definitions": {"electron_barrier_eV": "The substrate's conduction edge less the Fermi level.", "hole_barrier_eV": "The Fermi level less the substrate's valence edge.", "work_of_separation_J_per_m2": "The energy to part the interface into two relaxed slabs, with the film still strained.", "shortest_distance_across_A": "The shortest distance between an atom of the substrate and one of the film.", "interface_dipole_eV": "How far joining raises the film's levels against the substrate's, from where a common vacuum level puts them.", "standard_errors": "Rough allowances for tied endings, a field in a slab, charge in r²SCAN's bands or a semimetal's gap on the k-mesh. They aren't statistical, and leave out the method's own error."}, "search": ["the learned potential PET-MAD, with D3's dispersion, relaxed 32 placings, and has a work of separation of 1.77 J/m² for this one", "Ge₂Sb₂Te₅ ends, before relaxing and in one cell of its face, in Te, Sb at 1.7 Å", "FeNi ends, before relaxing and in one cell of its face, in FeNi, FeNi at 2.0 Å", "FeNi's (101) is (111) on the fcc-like axes that are often used for it", "the potential has no spin, and was given Cr in place of Fe", "in the search, magnetic FeNi kept its bulk's structure throughout"], "other_endings": [], "bonding": "shortest distance across 2.58 Å (Ni–Te, the film's atom first); contacts within 1.17 times their covalent radii and 0.7 Å of both atoms' shortest: Ni–Te 9.6 per nm² at 2.58–2.63 Å, Fe–Te 9.6 per nm² at 2.70–2.73 Å", "magnetism": ["bulk FeNi is ferromagnetic, with 2.9 µB on Fe and 0.7 µB on Ni and 3.5 µB for each formula unit, which came lowest from 10 collinear starts in VASP's r²SCAN before it was relaxed, by 135 meV for each magnetic atom; longer and non-collinear orders weren't tried, and the real crystal's may differ", "in our DFT code's spheres, which differ from VASP's, its magnetic atoms nearest the interface have 2.9 µB on Fe and 0.7 µB on Ni, against 3.1 µB on Fe and 0.8 µB on Ni at the bare face; inside the slab they have 2.9 µB on Fe and 0.7 µB on Ni", "with spins started as in the bulk, the joined cell has 62.7 µB, and its parts 63.7"], "moments_of_the_structures_atoms_bohr_magnetons": [-0.0, -0.0, -0.0, -0.0, 0.0, -0.0, -0.0, -0.0, 0.0, -0.0, -0.0, 0.0, -0.0, 0.01, -0.02, 0.02, -0.05, 0.02, -0.0, -0.0, 0.0, -0.0, 0.0, -0.0, 0.0, -0.0, 0.0, -0.0, -0.0, 0.0, -0.01, 0.01, -0.0, 0.02, 0.01, 0.0, 3.06, 0.78, 2.9, 0.78, 2.87, 0.74, 2.87, 0.74, 2.85, 0.8, 2.93, 0.67, 3.06, 0.78, 2.9, 0.78, 2.88, 0.74, 2.86, 0.75, 2.9, 0.76, 2.93, 0.69, 3.06, 0.78, 2.9, 0.78, 2.87, 0.74, 2.86, 0.75, 2.86, 0.75, 2.93, 0.68], "structure": {"cell_A": [[4.243, 0.0, 0.0], [0.0, 7.35, 0.0], [0.0, 0.0, 57.6]], "symbols": "Te Sb Te Ge Te Ge Te Sb Te Te Sb Te Ge Te Ge Te Sb Te Te Sb Te Ge Te Ge Te Sb Te Te Sb Te Ge Te Ge Te Sb Te Fe Ni Fe Ni Fe Ni Fe Ni Fe Ni Fe Ni Fe Ni Fe Ni Fe Ni Fe Ni Fe Ni Fe Ni Fe Ni Fe Ni Fe Ni Fe Ni Fe Ni Fe Ni", "substrate_atoms": 36, "positions_from_the_learned_potential_A": [[2.12, 1.23, 6.62], [0.01, 0.0, 8.33], [0.0, 2.45, 10.35], [2.12, 1.22, 12.01], [0.0, 0.0, 13.72], [4.24, 2.45, 15.44], [2.12, 1.22, 17.1], [0.0, 0.0, 19.13], [4.24, 2.45, 20.83], [2.12, 1.22, 23.94], [0.0, 0.0, 25.65], [4.24, 2.45, 27.68], [2.12, 1.22, 29.34], [0.0, 0.0, 31.05], [4.24, 2.45, 32.77], [2.1, 1.24, 34.52], [0.03, 0.0, 36.46], [0.01, 2.44, 38.34], [0.0, 4.9, 6.62], [2.13, 3.68, 8.33], [2.12, 6.13, 10.35], [0.0, 4.9, 12.01], [2.12, 3.67, 13.72], [2.12, 6.12, 15.44], [0.0, 4.9, 17.1], [2.12, 3.67, 19.13], [2.12, 6.12, 20.83], [0.0, 4.9, 23.94], [2.12, 3.67, 25.65], [2.12, 6.12, 27.68], [0.0, 4.9, 29.34], [2.12, 3.67, 31.05], [2.12, 6.12, 32.77], [0.03, 4.89, 34.5], [2.05, 3.66, 36.36], [2.11, 6.13, 38.3], [2.85, 7.35, 50.98], [0.73, 6.12, 50.98], [0.02, 7.35, 48.89], [2.14, 6.12, 48.89], [1.44, 7.35, 46.81], [3.56, 6.12, 46.81], [2.85, 7.35, 44.72], [0.73, 6.12, 44.72], [0.02, 7.35, 42.64], [2.14, 6.12, 42.64], [1.43, 7.35, 40.56], [3.55, 6.12, 40.56], [2.85, 2.45, 50.98], [0.73, 1.22, 50.98], [0.02, 2.45, 48.89], [2.14, 1.22, 48.89], [1.44, 2.45, 46.81], [3.56, 1.22, 46.81], [2.85, 2.45, 44.72], [0.73, 1.22, 44.72], [0.02, 2.45, 42.64], [2.14, 1.22, 42.64], [1.43, 2.45, 40.56], [3.55, 1.22, 40.56], [2.85, 4.9, 50.98], [0.73, 3.67, 50.98], [0.02, 4.9, 48.89], [2.14, 3.67, 48.89], [1.44, 4.9, 46.81], [3.56, 3.67, 46.81], [2.85, 4.9, 44.72], [0.73, 3.67, 44.72], [0.02, 4.9, 42.64], [2.14, 3.67, 42.64], [1.43, 4.9, 40.56], [3.55, 3.67, 40.56]], "relaxed_positions_A": [[2.12, 1.23, 6.62], [0.01, 0.0, 8.33], [0.0, 2.45, 10.35], [2.12, 1.22, 12.01], [0.0, 0.0, 13.72], [4.24, 2.45, 15.44], [2.12, 1.22, 17.1], [0.0, 0.0, 19.13], [4.24, 2.45, 20.83], [2.12, 1.22, 23.94], [0.0, 0.0, 25.65], [4.24, 2.45, 27.68], [2.12, 1.22, 29.34], [0.0, 0.0, 31.05], [4.24, 2.45, 32.77], [2.16, 1.23, 34.46], [0.08, 0.05, 36.45], [-0.14, 2.45, 38.37], [0.0, 4.9, 6.62], [2.13, 3.68, 8.33], [2.12, 6.13, 10.35], [0.0, 4.9, 12.01], [2.12, 3.67, 13.72], [2.12, 6.12, 15.44], [0.0, 4.9, 17.1], [2.12, 3.67, 19.13], [2.12, 6.12, 20.83], [0.0, 4.9, 23.94], [2.12, 3.67, 25.65], [2.12, 6.12, 27.68], [0.0, 4.9, 29.34], [2.12, 3.67, 31.05], [2.12, 6.12, 32.77], [-0.02, 4.89, 34.47], [2.05, 3.7, 36.46], [2.26, 6.15, 38.28], [2.86, 7.35, 50.9], [0.73, 6.13, 50.9], [0.02, 7.35, 48.81], [2.15, 6.13, 48.81], [1.44, 7.35, 46.73], [3.56, 6.13, 46.73], [2.85, 7.35, 44.67], [0.73, 6.13, 44.68], [-0.0, 7.35, 42.61], [2.12, 6.13, 42.61], [1.42, 7.36, 40.55], [3.55, 6.13, 40.56], [2.86, 2.45, 50.9], [0.73, 1.23, 50.9], [0.02, 2.45, 48.81], [2.15, 1.23, 48.81], [1.44, 2.45, 46.73], [3.56, 1.23, 46.73], [2.85, 2.46, 44.67], [0.73, 1.23, 44.67], [-0.01, 2.45, 42.63], [2.12, 1.23, 42.6], [1.47, 2.46, 40.56], [3.55, 1.23, 40.57], [2.86, 4.9, 50.9], [0.73, 3.68, 50.9], [0.02, 4.9, 48.81], [2.15, 3.68, 48.81], [1.44, 4.9, 46.73], [3.56, 3.68, 46.73], [2.85, 4.9, 44.67], [0.73, 3.68, 44.67], [-0.01, 4.91, 42.62], [2.11, 3.68, 42.6], [1.43, 4.91, 40.56], [3.56, 3.69, 40.59]], "largest_force_eV_per_A": 0.03}, "notes_on_the_results": {"warnings": ["The Fermi level has reached r²SCAN's own conduction band, whose carriers hold it back, so the barriers are less sure. The edges are read just behind the relaxed atoms.", "A negative barrier's size isn't reliable, since the edges were corrected after the charge had settled, and the k-mesh misses the band's extremum. It means that there is little or no barrier, and that the other is about the gap."]}, "run_times": ["structure search with the learned potential PET-MAD and D3 (72 atoms): 95 s on 16 vCPUs (AMD EPYC).", "r²SCAN+rVV10 potentials and edges of a bulk crystal in our DFT code (9 atoms): 9 s on 16 vCPUs (AMD EPYC).", "HSE06 band edges of a bulk crystal in our DFT code (9 atoms): 17 s on 16 vCPUs (AMD EPYC).", "r²SCAN+rVV10 relaxation of a slab in our DFT code, 3 runs (36 to 72 atoms): 54 to 1,278 s each on 16 vCPUs (Intel Xeon).", "r²SCAN+rVV10 single point of a slab in our DFT code, 3 runs (36 to 72 atoms): 50 to 1,437 s each on 16 vCPUs (Intel Xeon)."]}